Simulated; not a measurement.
{"formula": "CsBe2H5", "space_group": "P4_132", "property": "elastic stiffness", "method": {"name": "r²SCAN, from the stresses under strains of about 1% with the atoms relaxed, at 0 K", "program": "dft", "known_error": "In our tests of r²SCAN on semiconductors and insulators without moments, the bulk modulus was typically 6% from the measured one (167 crystals), and the shear modulus 4%, mostly too high (57)."}, "notes": ["The constants are the independent ones, in Voigt's notation.", "The first three moduli are a polycrystal's, as Hill's means of Reuss's and Voigt's bounds, and they give the sound speeds and the Debye temperature. The hydrostatic bulk modulus is a single crystal's, in the limit of zero pressure. The minimum conductivity is Cahill's estimate of what vibrations alone would carry in the same solid fully disordered, at high temperature, and isn't the crystal's.", "An elastically stable crystal can still have unstable vibrations.", "The remaining notes are on the crystal's structure and ground state.", "The gap in r²SCAN is typically 20 to 30% too narrow, by our tests."], "structure": {"cell": {"a": 7.37}, "sites": [["Cs", "4a", 0.375, 0.375, 0.375], ["Be", "8c", 0.0994, 0.0994, 0.0994], ["H", "8c", 0.759, 0.759, 0.759], ["H", "12d", 0.125, 0.0377, 0.2877]], "relaxed_in": "r²SCAN", "starting_structure": "a guess, made by putting other elements into another crystal's structure, and relaxing or resizing it with learned potentials"}, "values": {"bulk_modulus_GPa": 24.2, "shear_modulus_GPa": 18.2, "young_modulus_GPa": 43.7, "poisson_ratio": 0.2, "elastically_stable": true, "elastic_constants_GPa": {"C11": 43.3, "C12": 14.7, "C44": 21.4}, "density_g_per_cm3": 2.59, "hydrostatic_bulk_modulus_GPa": 24.2, "bulk_modulus_bounds_GPa": [24.2, 24.2], "shear_modulus_bounds_GPa": [17.8, 18.6], "universal_anisotropy_index": 0.2, "bulk_over_shear_modulus": 1.33, "young_moduli_along_x_y_z_GPa": [35.8, 35.8, 35.8], "linear_compressibilities_along_x_y_z_per_TPa": [13.8, 13.8, 13.8], "longitudinal_sound_speed_km_per_s": 4.33, "transverse_sound_speed_km_per_s": 2.65, "mean_sound_speed_km_per_s": 2.93, "debye_temperature_K": 376, "minimum_lattice_thermal_conductivity_W_per_m_K": 0.99}, "ground_state": {"method": "r²SCAN", "program": "dft", "energy_above_hull_meV_per_atom": 0, "magnetic_order": "none"}, "run_times": {"this_property": ["r²SCAN relaxation in a fixed cell for the elastic constants, 3 runs (32 atoms, 54 k-points): from 9 s (1 step) to 14 s (4 steps) on 16 vCPUs (Intel Xeon), summing to 33 s."]}}